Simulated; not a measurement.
{"material": "amorphous Si₄₇Y₄₅La₈ oxide", "family": "silicate, aluminate and oxynitride glasses", "design": {"Al": 0, "Mg": 0, "Sr": 0, "La": 8, "Y": 45, "Sc": 0, "Ta": 0, "Ti": 0, "nitrogen": 0}, "nominal_atomic_percent": {"Si": 17.18, "Y": 16.45, "La": 2.92, "O": 63.44}, "method": "One small cell of this glass, which a learned potential quenched from the melt. r²SCAN in the DFT code relaxed the atoms without spin, in a cell whose volume the potential had set, and HSE06 was run on the result. A gap lies between a cell's highest filled and lowest empty levels at Γ, so tail and defect states count. The formation energy is from the elements' crystals and O₂ and N₂ molecules, with no correction. The quench is many orders of magnitude faster than any real melt's, and the glass has no hydrogen or pores, so a deposited film may be denser or lighter. This composition may crystallise or unmix when it is really melted.", "check_against_measurements": "None of these values has been checked against measurements.", "atoms_in_the_cell": {"La": 2, "O": 52, "Si": 14, "Y": 14}, "shows_crystalline_order": false, "formation_energy_ev_per_atom": -3.405, "r2scan_gap_ev": 4.698, "hse06_gap_ev": 5.743, "relaxation": {"converged": true, "steps": 7, "energy_change_ev": -0.094, "largest_force_left_ev_per_angstrom": 0.056}, "structure_from_the_learned_potential": {"cubic_cell_side_angstrom": 10.396, "positions_angstrom": {"La": [[7.237, 5.124, 4.792], [1.605, 4.462, 7.615]], "O": [[6.722, 9.12, 3.027], [5.132, 9.065, 9.639], [10.219, 8.132, 6.44], [2.507, 2.033, 3.94], [1.034, 2.095, 6.368], [4.486, 6.378, 9.295], [4.163, 0.371, 2.905], [2.742, 6.088, 0.668], [9.798, 2.728, 2.583], [9.374, 1.187, 7.954], [1.546, 7.563, 8.295], [0.812, 8.534, 0.355], [9.316, 8.698, 2.909], [1.303, 2.257, 8.892], [8.138, 9.692, 5.993], [1.655, 4.247, 2.413], [4.519, 7.773, 4.335], [0.758, 6.806, 2.541], [6.047, 6.121, 2.866], [8.615, 2.912, 4.868], [2.303, 8.71, 5.922], [8.349, 7.983, 8.256], [10.359, 0.772, 0.345], [6.739, 0.325, 8.22], [7.6, 3.093, 8.018], [7.792, 10.139, 1.016], [1.051, 5.053, 5.395], [4.046, 0.42, 7.941], [7.444, 5.425, 9.46], [0.42, 5.234, 0.383], [7.591, 7.216, 5.939], [8.728, 3.364, 10.321], [5.676, 0.8, 5.59], [7.184, 3.336, 2.707], [5.409, 8.639, 7.171], [1.138, 10.174, 7.743], [5.618, 1.393, 0.104], [3.427, 5.604, 6.409], [8.777, 6.945, 1.011], [3.839, 3.1, 6.988], [8.257, 0.785, 3.4], [1.495, 0.037, 2.325], [5.022, 4.597, 0.903], [2.852, 2.179, 1.403], [3.144, 4.043, 9.527], [4.901, 3.966, 4.745], [8.797, 5.911, 3.281], [5.916, 5.052, 6.835], [4.421, 7.958, 1.598], [9.701, 4.93, 8.283], [3.438, 5.929, 3.11], [2.61, 10.286, 0.026]], "Si": [[0.563, 1.315, 7.754], [2.747, 1.049, 2.612], [9.498, 7.122, 2.464], [1.236, 8.677, 7.111], [8.61, 8.301, 6.662], [3.953, 5.215, 10.254], [1.44, 5.634, 1.595], [1.106, 10.093, 0.724], [4.524, 4.411, 6.284], [5.357, 9.883, 8.238], [8.129, 9.771, 2.555], [8.377, 2.412, 3.294], [8.377, 4.184, 8.895], [4.675, 7.019, 2.897]], "Y": [[0.629, 3.265, 4.4], [7.325, 5.118, 1.312], [0.501, 2.923, 0.659], [3.975, 3.818, 2.764], [3.092, 8.118, 10.003], [3.615, 1.212, 5.883], [6.292, 6.805, 8.086], [2.401, 6.793, 4.876], [6.073, 9.106, 5.102], [9.92, 7.021, 9.546], [5.458, 9.953, 1.309], [3.67, 1.837, 9.65], [7.913, 1.258, 9.817], [7.667, 1.427, 6.477]]}}, "structure_relaxed_by_dft": {"cubic_cell_side_angstrom": 10.396, "positions_angstrom": {"La": [[7.255, 5.115, 4.814], [1.588, 4.435, 7.594]], "O": [[6.754, 9.091, 3.033], [5.144, 9.066, 9.637], [10.199, 8.151, 6.424], [2.537, 2.013, 3.971], [0.978, 2.149, 6.389], [4.458, 6.354, 9.28], [4.186, 0.334, 2.931], [2.709, 6.107, 0.658], [9.799, 2.745, 2.557], [9.364, 1.19, 7.983], [1.506, 7.598, 8.299], [0.822, 8.54, 0.38], [9.342, 8.689, 2.931], [1.307, 2.247, 8.897], [8.095, 9.696, 5.992], [1.672, 4.229, 2.375], [4.506, 7.756, 4.314], [0.759, 6.791, 2.549], [6.065, 6.103, 2.883], [8.615, 2.889, 4.845], [2.3, 8.691, 5.91], [8.339, 8.024, 8.26], [10.379, 0.767, 0.361], [6.737, 0.339, 8.226], [7.612, 3.174, 7.925], [7.817, 10.074, 1.002], [1.05, 5.016, 5.364], [4.071, 0.443, 7.957], [7.469, 5.45, 9.466], [0.385, 5.242, 0.394], [7.587, 7.197, 5.971], [8.729, 3.346, 10.276], [5.67, 0.824, 5.575], [7.187, 3.331, 2.691], [5.414, 8.662, 7.166], [1.147, 10.197, 7.7], [5.649, 1.391, 0.137], [3.395, 5.627, 6.393], [8.762, 6.972, 1.028], [3.831, 3.148, 6.987], [8.257, 0.786, 3.343], [1.515, 0.032, 2.349], [4.998, 4.601, 0.904], [2.874, 2.147, 1.434], [3.094, 4.02, 9.582], [4.905, 3.976, 4.749], [8.814, 5.904, 3.286], [5.89, 5.096, 6.824], [4.437, 7.92, 1.594], [9.707, 4.969, 8.275], [3.449, 5.895, 3.09], [2.633, 10.28, 0.036]], "Si": [[0.547, 1.322, 7.765], [2.776, 1.021, 2.645], [9.5, 7.122, 2.471], [1.222, 8.686, 7.088], [8.591, 8.314, 6.661], [3.914, 5.213, 10.266], [1.42, 5.627, 1.586], [1.129, 10.094, 0.746], [4.508, 4.455, 6.267], [5.364, 9.884, 8.242], [8.149, 9.743, 2.549], [8.384, 2.41, 3.27], [8.39, 4.202, 8.876], [4.685, 6.986, 2.895]], "Y": [[0.626, 3.22, 4.395], [7.33, 5.122, 1.313], [0.524, 2.924, 0.644], [3.992, 3.789, 2.763], [3.09, 8.122, 10.007], [3.638, 1.247, 5.92], [6.283, 6.833, 8.096], [2.378, 6.783, 4.843], [6.046, 9.121, 5.088], [9.893, 7.041, 9.546], [5.485, 9.925, 1.326], [3.698, 1.832, 9.691], [7.907, 1.226, 9.844], [7.659, 1.434, 6.498]]}}, "run_times": ["a learned potential's quench at 7 K/ps in LAMMPS, 4 melts to a run, 4 runs (402 atoms): 3,582 to 4,452 s each on 4 vCPUs (AMD EPYC).", "a learned potential's quench of 6 small cells in LAMMPS (82 atoms): 290 s on 4 vCPUs (AMD EPYC).", "r²SCAN relaxation, 6 runs (82 atoms): 23 to 101 s each on 16 vCPUs (AMD EPYC).", "r²SCAN single point, 6 runs (82 atoms): 8 to 12 s each on 16 vCPUs (AMD EPYC, Intel Xeon).", "HSE06 single point, 6 runs (82 atoms): 21 to 54 s each on 16 vCPUs (AMD EPYC, Intel Xeon)."]}